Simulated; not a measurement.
{"material": "Fm-3m PbSe(100) on P-4m2 InGaAs₂(100) [zincblende (110)]", "family": "junctions of semiconductors and insulators", "design": {"substrate": "InGaAs2", "film": "PbSe", "fit": 1}, "method": "One abrupt interface between two stoichiometric slabs in vacuum, at 0 K, with the film strained to the substrate. Indices are on the axes of each space group's standard setting. Each crystal was relaxed beforehand in r²SCAN+rVV10 in VASP. The learned potential PET-MAD ranked its faces and endings, and with D3 chose the arrangement, and but for magnetic metals and some other magnets set the film's thinning and inner displacements and each slab's far face, which DFT holds as they are. r²SCAN+rVV10 in our DFT code (PAW, 480 eV, dipole correction) relaxed up to 6 Å on each side of the interface, and the same atoms of each slab alone, for up to three pairs of endings. The values are those of the pair with the highest work of separation less the cost of its two cuts, which is the potential's less what the bare slabs gain in DFT. Band edges are those of the unstrained bulk crystals in HSE06, plus any spin–orbit shift, lined up by the atoms' potentials in each slab's middle, and followed to the interface along any field there. The spin–orbit shifts of PbSe are HSE06's own, on that build. They're how far the whole zone's edges move, against the mean potential, when the coupling is turned on. The spin–orbit shifts of InGaAs₂ are from r²SCAN in VASP.", "check_against_measurements": {"summary": "The valence offsets were compared with published measurements on 103 pairs, whatever face was measured, and the conduction offsets on 40, many of them derived from measured gaps. They were 0.91 and 0.93 eV off (root mean square). Half of the valence offsets were within 0.38 eV, but 19 missed by over 1 eV, and the worst by 3.9 eV. Sorted afterwards, those with a face that is said to be made neutral by a partly filled plane, or with a warning of a field, did no better than predicting no change, and those with a gap of over 6 eV were about 1.2 eV off. The work and the dipole are unchecked. About a fifth of the library was added after this comparison: most of its magnets, ordered alloys and semimetals, every crystal of over 24 atoms, and those with Pr, Nd or a noble gas.", "properties": {"valence offset": {"bar": "missed, with a mean error in a change of 0.92 eV, against a bar of 0.35 and 1.76 for predicting no change", "least_change_taken_as_resolved": "0.95 eV"}, "conduction offset": {"bar": "missed, with a mean error in a change of 0.70 eV, against a bar of 0.35 and 1.42 for predicting no change", "least_change_taken_as_resolved": "0.95 eV"}}}, "known_limit": "Our DFT code often warns that a k-mesh, which is shifted off Γ, lacks the crystal's symmetry. For 107 bulk crystals with that warning, the HSE06 gaps were within 0.1 eV of VASP's. Its effect on the slabs is untested.", "warnings": ["Under this face, InGaAs₂'s ordered cell has planes with unlike shares of In and Ga, where a random alloy's are alike. So its bare levels and the values belong to this ordering and ending, and needn't be the alloy's.", "InGaAs₂ is a small ordered cell, which stands for a crystal whose mixed atoms are usually disordered. Its gap and band edges may differ from a random one's by a few tenths of an eV.", "Nothing tests how far the two crystals would react in time, or whether this interface could be grown. Other faces, endings or oxygen contents can give very different values."], "caution": "Some of these results are doubtful; see the notes after them.", "substrate": {"formula": "InGaAs2", "space_group": "P-4m2", "lattice_lengths_A": [4.129, 4.129, 5.929], "face": "(100)", "cells_in_the_ending": 1, "outer_planes_before_relaxing": "InAs, GaAs at 2.1 Å", "on_the_relaxed_bare_face": "each element's outermost atom lies at a depth of 0.0 Å for As, 0.6 Å for In and 2.2 Å for Ga", "hse06_gap_eV": 0.56, "r2scan_rvv10_gap_without_spin_orbit_coupling_eV": 0.33, "spin_orbit_coupling_included": true, "bare_ionisation_energy_eV": 4.96, "bare_electron_affinity_eV": 4.4}, "film": {"formula": "PbSe", "space_group": "Fm-3m", "lattice_lengths_A": [6.145, 6.145, 6.145], "face": "(100)", "cells_in_the_ending": 1, "outer_planes_before_relaxing": "PbSe, PbSe at 3.1 Å", "on_the_relaxed_bare_face": "each element's outermost atom lies at a depth of 0.0 Å for Se and 0.1 Å for Pb", "note": "The lattice lengths are the unstrained crystal's, and the bare levels the strained film's.", "hse06_gap_eV": 0.15, "r2scan_rvv10_gap_without_spin_orbit_coupling_eV": 0.57, "spin_orbit_coupling_included": true, "bare_ionisation_energy_eV": 4.46, "bare_electron_affinity_eV": 4.3}, "fit": "4 cells of PbSe(100) on 3 of InGaAs₂(100), with [001] along [001], in 73.4 Å² and 136 atoms; the film is strained by +0.8% and −3.5% in the plane and +0.6% along its normal", "values": {"valence_offset_eV": 0.06, "conduction_offset_eV": -0.35, "work_of_separation_J_per_m2": 0.41, "shortest_distance_across_A": 2.85, "interface_dipole_eV": -0.45, "alignment": "between types I and II, as the two valence edges are nearly level"}, "standard_errors": {}, "definitions": {"valence_offset_eV": "The film's valence edge less the substrate's.", "conduction_offset_eV": "The film's conduction edge less the substrate's.", "work_of_separation_J_per_m2": "The energy to part the interface into two relaxed slabs, with the film still strained.", "shortest_distance_across_A": "The shortest distance between an atom of the substrate and one of the film.", "interface_dipole_eV": "How far joining raises the film's levels against the substrate's, from where a common vacuum level puts them."}, "search": ["the learned potential PET-MAD, with D3's dispersion, relaxed 32 placings of 2 pairs of endings, and has a work of separation of 0.40 J/m² for this one", "InGaAs₂ ends, before relaxing and in one cell of its face, in InAs, GaAs at 2.1 Å", "PbSe ends, before relaxing and in one cell of its face, in PbSe, PbSe at 3.1 Å", "InGaAs₂'s indices are on its ordered cell's axes, and its (100) is the (110) face of its parent zincblende"], "other_endings": ["in the same DFT with InGaAs₂ ending in GaAs, InAs at 2.1 Å, which ranks 0.07 J/m² behind: valence offset +0.14 eV, conduction offset −0.26 eV, dipole −0.58 eV and work of separation 0.34 J/m², with a bare ionisation energy of 5.18 eV for InGaAs₂ and Se–Ga nearest across (its joined cell's furthest atom, of Se, moved 0.91 Å)"], "bonding": "shortest distance across 2.85 Å (Se–In, the film's atom first); contacts within 1.17 times their covalent radii and 0.7 Å of both atoms' shortest: Se–In 1.4 per nm² at 2.85 Å", "structure": {"cell_A": [[0.0, 5.929, 0.0], [-12.386, 0.0, 0.0], [0.0, 0.0, 61.44]], "symbols": "Ga As In As Ga As In As Ga As In As Ga As In As Ga As In As Ga As In As Ga As In As Ga As In As Ga As In As Ga As In As Ga As In As Ga As In As Ga As In As Ga As In As Ga As In As Ga As In As Ga As In As Ga As In As Pb Se Pb Se Pb Se Pb Se Pb Se Pb Se Pb Se Pb Se Pb Se Pb Se Pb Se Pb Se Pb Se Pb Se Pb Se Pb Se Pb Se Pb Se Pb Se Pb Se Pb Se Pb Se Pb Se Pb Se Pb Se Pb Se Pb Se Pb Se Pb Se Pb Se Pb Se Pb Se", "substrate_atoms": 72, "positions_from_the_learned_potential_A": [[-6.2, 2.57, 7.68], [-8.26, 1.47, 6.91], [-8.26, 0.03, 9.15], [-6.19, 4.35, 9.34], [-6.19, 2.94, 11.38], [-8.26, 1.56, 11.32], [-8.26, 0.0, 13.42], [-6.19, 4.33, 13.42], [-6.19, 2.96, 15.48], [-8.26, 1.6, 15.48], [-8.26, 0.0, 17.55], [-6.19, 4.33, 17.55], [-6.19, 2.96, 19.61], [-8.26, 1.6, 19.61], [-8.26, 0.0, 21.68], [-6.19, 4.33, 21.68], [-6.19, 2.96, 23.74], [-8.26, 1.6, 23.74], [-8.26, 5.92, 25.79], [-6.19, 4.33, 25.8], [-6.18, 2.97, 27.85], [-8.25, 1.59, 27.88], [-8.25, 5.6, 29.61], [-6.17, 4.14, 29.99], [-2.07, 2.57, 7.68], [-4.13, 1.47, 6.91], [-4.13, 0.03, 9.15], [-2.07, 4.35, 9.34], [-2.06, 2.94, 11.38], [-4.13, 1.56, 11.32], [-4.13, 0.0, 13.42], [-2.06, 4.33, 13.42], [-2.06, 2.96, 15.48], [-4.13, 1.6, 15.48], [-4.13, 0.0, 17.55], [-2.06, 4.33, 17.55], [-2.06, 2.96, 19.61], [-4.13, 1.6, 19.61], [-4.13, 0.0, 21.68], [-2.06, 4.33, 21.68], [-2.06, 2.96, 23.74], [-4.13, 1.6, 23.74], [-4.13, 0.03, 25.83], [-2.08, 4.35, 25.77], [-2.11, 3.1, 27.88], [-4.12, 1.64, 27.93], [-4.18, 5.8, 29.85], [-2.1, 4.22, 30.07], [-10.33, 2.57, 7.68], [-0.0, 1.47, 6.91], [-12.39, 0.03, 9.15], [-10.32, 4.35, 9.34], [-10.32, 2.94, 11.38], [-12.38, 1.56, 11.32], [0.0, 0.0, 13.42], [-10.32, 4.33, 13.42], [-10.32, 2.96, 15.48], [0.0, 1.6, 15.48], [0.0, 0.0, 17.55], [-10.32, 4.33, 17.55], [-10.32, 2.96, 19.61], [0.0, 1.6, 19.61], [0.0, 0.0, 21.68], [-10.32, 4.33, 21.68], [-10.32, 2.96, 23.74], [0.0, 1.6, 23.74], [-0.01, 0.02, 25.81], [-10.33, 4.33, 25.8], [-10.32, 2.96, 27.86], [-0.04, 1.68, 27.87], [-0.03, 5.63, 29.52], [-10.36, 4.16, 30.01], [-4.99, 0.46, 54.49], [-4.98, 3.42, 54.53], [-4.98, 3.43, 51.62], [-4.98, 0.46, 51.6], [-4.99, 0.47, 48.41], [-4.99, 3.43, 48.41], [-4.99, 3.43, 45.32], [-4.99, 0.47, 45.32], [-4.99, 0.47, 42.22], [-4.99, 3.43, 42.22], [-4.99, 3.43, 39.13], [-4.99, 0.47, 39.13], [-4.95, 0.47, 36.0], [-4.97, 3.43, 36.02], [-5.13, 3.46, 32.83], [-4.79, 0.56, 32.57], [-11.19, 0.46, 54.49], [-11.18, 3.42, 54.53], [-11.17, 3.43, 51.62], [-11.17, 0.46, 51.6], [-11.18, 0.47, 48.41], [-11.18, 3.43, 48.41], [-11.18, 3.43, 45.32], [-11.18, 0.47, 45.32], [-11.18, 0.47, 42.22], [-11.18, 3.43, 42.22], [-11.18, 3.43, 39.13], [-11.18, 0.47, 39.13], [-11.16, 0.48, 35.94], [-11.14, 3.44, 36.06], [-11.21, 3.46, 32.95], [-11.11, 0.51, 32.94], [-8.09, 3.43, 54.49], [-8.08, 0.46, 54.53], [-8.08, 0.47, 51.62], [-8.08, 3.43, 51.6], [-8.08, 3.43, 48.41], [-8.08, 0.47, 48.41], [-8.08, 0.47, 45.32], [-8.08, 3.43, 45.32], [-8.08, 3.43, 42.22], [-8.08, 0.47, 42.22], [-8.08, 0.47, 39.13], [-8.08, 3.43, 39.13], [-8.07, 3.42, 36.0], [-8.03, 0.44, 35.8], [-8.21, 0.5, 32.85], [-8.07, 3.41, 33.15], [-1.9, 3.43, 54.49], [-1.89, 0.46, 54.53], [-1.88, 0.47, 51.62], [-1.88, 3.43, 51.6], [-1.89, 3.43, 48.41], [-1.89, 0.47, 48.41], [-1.89, 0.47, 45.32], [-1.89, 3.43, 45.32], [-1.89, 3.43, 42.22], [-1.89, 0.47, 42.22], [-1.89, 0.47, 39.13], [-1.89, 3.43, 39.13], [-1.87, 3.42, 36.02], [-1.87, 0.45, 35.96], [-1.88, 0.49, 33.01], [-1.83, 3.41, 33.24]], "relaxed_positions_A": [[-6.2, 2.57, 7.68], [-8.26, 1.47, 6.91], [-8.26, 0.03, 9.15], [-6.19, 4.35, 9.34], [-6.19, 2.94, 11.38], [-8.26, 1.56, 11.32], [-8.26, 0.0, 13.42], [-6.19, 4.33, 13.42], [-6.19, 2.96, 15.48], [-8.26, 1.6, 15.48], [-8.26, 0.0, 17.55], [-6.19, 4.33, 17.55], [-6.19, 2.96, 19.61], [-8.26, 1.6, 19.61], [-8.26, 0.0, 21.68], [-6.19, 4.33, 21.68], [-6.19, 2.96, 23.74], [-8.26, 1.6, 23.74], [-8.26, 5.92, 25.79], [-6.18, 4.33, 25.79], [-6.17, 2.97, 27.84], [-8.25, 1.6, 27.88], [-8.25, 5.57, 29.57], [-6.16, 4.13, 29.98], [-2.07, 2.57, 7.68], [-4.13, 1.47, 6.91], [-4.13, 0.03, 9.15], [-2.07, 4.35, 9.34], [-2.06, 2.94, 11.38], [-4.13, 1.56, 11.32], [-4.13, 0.0, 13.42], [-2.06, 4.33, 13.42], [-2.06, 2.96, 15.48], [-4.13, 1.6, 15.48], [-4.13, 0.0, 17.55], [-2.06, 4.33, 17.55], [-2.06, 2.96, 19.61], [-4.13, 1.6, 19.61], [-4.13, 0.0, 21.68], [-2.06, 4.33, 21.68], [-2.06, 2.96, 23.74], [-4.13, 1.6, 23.74], [-4.13, 0.03, 25.84], [-2.07, 4.35, 25.77], [-2.1, 3.12, 27.89], [-4.11, 1.64, 27.94], [-4.18, 5.81, 29.88], [-2.1, 4.22, 30.08], [-10.33, 2.57, 7.68], [-0.0, 1.47, 6.91], [-12.39, 0.03, 9.15], [-10.32, 4.35, 9.34], [-10.32, 2.94, 11.38], [-12.38, 1.56, 11.32], [0.0, 0.0, 13.42], [-10.32, 4.33, 13.42], [-10.32, 2.96, 15.48], [0.0, 1.6, 15.48], [0.0, 0.0, 17.55], [-10.32, 4.33, 17.55], [-10.32, 2.96, 19.61], [0.0, 1.6, 19.61], [0.0, 0.0, 21.68], [-10.32, 4.33, 21.68], [-10.32, 2.96, 23.74], [0.0, 1.6, 23.74], [-0.01, 0.03, 25.83], [-10.34, 4.32, 25.8], [-10.33, 2.95, 27.86], [-0.05, 1.67, 27.9], [-0.01, 5.65, 29.61], [-10.35, 4.13, 30.01], [-4.96, 0.45, 54.48], [-4.95, 3.42, 54.51], [-4.95, 3.42, 51.6], [-4.95, 0.46, 51.58], [-4.95, 0.46, 48.39], [-4.95, 3.42, 48.39], [-4.95, 3.42, 45.3], [-4.95, 0.46, 45.3], [-4.95, 0.46, 42.21], [-4.95, 3.42, 42.21], [-4.95, 3.42, 39.12], [-4.95, 0.46, 39.12], [-4.94, 0.47, 36.03], [-4.96, 3.44, 35.98], [-5.09, 3.47, 32.84], [-4.82, 0.55, 32.58], [-11.15, 0.45, 54.48], [-11.14, 3.42, 54.51], [-11.14, 3.42, 51.6], [-11.14, 0.46, 51.58], [-11.14, 0.46, 48.39], [-11.14, 3.42, 48.39], [-11.14, 3.42, 45.3], [-11.14, 0.46, 45.3], [-11.14, 0.46, 42.21], [-11.14, 3.42, 42.21], [-11.14, 3.42, 39.12], [-11.14, 0.46, 39.12], [-11.17, 0.47, 35.95], [-11.12, 3.44, 36.04], [-11.21, 3.44, 32.97], [-11.14, 0.49, 32.89], [-8.06, 3.42, 54.48], [-8.04, 0.45, 54.51], [-8.04, 0.46, 51.6], [-8.04, 3.42, 51.58], [-8.05, 3.42, 48.39], [-8.05, 0.46, 48.39], [-8.05, 0.46, 45.3], [-8.05, 3.42, 45.3], [-8.05, 3.42, 42.21], [-8.05, 0.46, 42.21], [-8.05, 0.46, 39.12], [-8.05, 3.42, 39.12], [-8.06, 3.42, 35.98], [-8.03, 0.45, 35.83], [-8.18, 0.49, 32.93], [-8.05, 3.4, 33.11], [-1.86, 3.42, 54.48], [-1.85, 0.45, 54.51], [-1.85, 0.46, 51.6], [-1.85, 3.42, 51.58], [-1.85, 3.42, 48.39], [-1.85, 0.46, 48.39], [-1.85, 0.46, 45.3], [-1.85, 3.42, 45.3], [-1.85, 3.42, 42.21], [-1.85, 0.46, 42.21], [-1.85, 0.46, 39.12], [-1.85, 3.42, 39.12], [-1.86, 3.42, 36.02], [-1.87, 0.45, 35.99], [-1.88, 0.46, 33.04], [-1.82, 3.41, 33.21]], "largest_force_eV_per_A": 0.055}, "notes_on_the_results": {"warnings": ["Spin–orbit coupling may close or invert PbSe's gap, so its edges may be out by a few tenths of an eV.", "The comparison with measurements had no search of the whole zone, and took every spin–orbit shift from r²SCAN, so it doesn't test how the edges of PbSe are found here."]}, "run_times": ["structure search with the learned potential PET-MAD and D3 (136 atoms): 277 s on 16 vCPUs (AMD EPYC).", "r²SCAN+rVV10 potentials and edges of a bulk crystal in our DFT code, 2 runs (2 to 4 atoms): 4 to 6 s each on 16 vCPUs (AMD EPYC).", "HSE06 band edges of a bulk crystal in our DFT code, 2 runs (2 to 4 atoms): 6 to 7 s each on 16 vCPUs (AMD EPYC).", "r²SCAN+rVV10 relaxation of a slab in our DFT code, 5 runs (64 to 136 atoms): 68 to 671 s each on 16 vCPUs (AMD EPYC).", "r²SCAN+rVV10 single point of a slab in our DFT code, 5 runs (64 to 136 atoms): 62 to 188 s each on 16 vCPUs (AMD EPYC).", "HSE06 band edges of InGaAs₂, at listed points and over the zone, in our DFT code (4 atoms): 11 s on 16 vCPUs (Intel Xeon).", "HSE06 band edges of PbSe, at listed points and over the zone, in our DFT code (2 atoms): 9 s on 16 vCPUs (Intel Xeon).", "HSE06 band edges of PbSe over the zone, without and with spin–orbit coupling, each started from r²SCAN, in our DFT code (2 atoms): 41 s on 16 vCPUs (Intel Xeon)."]}